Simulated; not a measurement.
{"material": "amorphous Si₉₁Sc₉ oxynitride with 32% N", "family": "silicate, aluminate and oxynitride glasses", "design": {"Al": 0, "Mg": 0, "Sr": 0, "La": 0, "Y": 0, "Sc": 9, "Ta": 0, "Ti": 0, "nitrogen": 32}, "nominal_atomic_percent": {"Si": 33.89, "Sc": 3.35, "O": 42.68, "N": 20.08}, "method": "One small cell of this glass, which a learned potential quenched from the melt. r²SCAN in the DFT code relaxed the atoms without spin, in a cell whose volume the potential had set, and HSE06 was run on the result. A gap lies between a cell's highest filled and lowest empty levels at Γ, so tail and defect states count. The formation energy is from the elements' crystals and O₂ and N₂ molecules, with no correction. The quench is many orders of magnitude faster than any real melt's, and the glass has no hydrogen or pores, so a deposited film may be denser or lighter. This composition may crystallise, unmix or lose nitrogen when it is really melted.", "check_against_measurements": "None of these values has been checked against measurements.", "atoms_in_the_cell": {"N": 17, "O": 35, "Sc": 3, "Si": 28}, "shows_crystalline_order": false, "formation_energy_ev_per_atom": -2.272, "r2scan_gap_ev": 3.394, "hse06_gap_ev": 4.578, "relaxation": {"converged": true, "steps": 6, "energy_change_ev": -0.123, "largest_force_left_ev_per_angstrom": 0.05}, "structure_from_the_learned_potential": {"cubic_cell_side_angstrom": 10.246, "positions_angstrom": {"N": [[3.865, 7.416, 8.419], [2.512, 9.853, 8.002], [8.299, 9.502, 9.832], [6.276, 1.148, 4.411], [2.847, 2.272, 8.392], [8.96, 7.146, 8.194], [3.964, 4.418, 8.006], [1.793, 8.106, 10.239], [5.712, 2.247, 7.151], [4.634, 9.102, 6.349], [9.58, 8.191, 5.443], [8.557, 1.513, 1.159], [1.386, 5.901, 1.942], [3.13, 0.519, 0.345], [0.512, 0.947, 9.761], [3.514, 1.314, 5.596], [5.996, 0.229, 1.325]], "O": [[0.703, 9.439, 3.349], [10.225, 4.373, 3.51], [0.765, 1.3, 2.132], [8.896, 5.537, 1.582], [5.166, 2.172, 9.753], [2.066, 3.614, 6.156], [4.827, 9.369, 3.584], [0.946, 4.369, 8.357], [8.341, 7.864, 2.854], [8.198, 1.449, 8.552], [7.962, 3.363, 4.105], [9.79, 9.714, 7.612], [8.169, 5.946, 4.47], [4.422, 4.472, 2.259], [9.583, 4.519, 6.045], [1.505, 7.013, 4.396], [6.518, 7.969, 8.172], [0.213, 3.542, 0.957], [8.902, 0.81, 3.88], [4.981, 3.372, 4.67], [6.777, 8.126, 4.991], [2.656, 3.352, 3.729], [0.965, 1.584, 4.746], [1.187, 7.603, 7.505], [3.742, 6.855, 1.681], [5.241, 5.61, 10.134], [6.348, 6.188, 2.257], [7.75, 3.917, 8.031], [1.951, 9.343, 5.479], [5.159, 9.876, 9.036], [4.406, 1.734, 2.634], [2.695, 5.599, 9.889], [4.342, 6.956, 4.475], [8.145, 1.876, 6.156], [7.482, 7.243, 0.318]], "Sc": [[9.389, 5.03, 7.885], [2.83, 5.944, 3.587], [1.643, 9.748, 1.244]], "Si": [[9.315, 0.32, 8.898], [5.139, 8.303, 4.841], [0.092, 4.858, 1.951], [5.151, 1.955, 5.536], [2.234, 0.889, 9.141], [7.828, 6.711, 1.783], [10.103, 1.97, 0.869], [5.056, 8.61, 7.98], [7.594, 0.316, 0.726], [5.01, 5.805, 1.474], [2.254, 6.658, 0.774], [5.459, 0.503, 3.008], [9.889, 8.121, 7.191], [2.285, 2.449, 5.088], [4.801, 0.632, 0.038], [2.293, 3.776, 7.767], [7.838, 1.822, 4.587], [7.438, 2.445, 7.506], [4.213, 3.206, 3.241], [7.823, 7.939, 9.158], [8.226, 7.569, 4.5], [4.048, 5.79, 9.002], [2.29, 8.197, 8.572], [0.221, 0.774, 3.587], [0.89, 8.423, 4.7], [4.54, 2.791, 8.356], [9.003, 4.555, 4.572], [3.137, 10.002, 6.361]]}}, "structure_relaxed_by_dft": {"cubic_cell_side_angstrom": 10.246, "positions_angstrom": {"N": [[3.87, 7.421, 8.439], [2.526, 9.839, 8.001], [8.267, 9.52, 9.792], [6.291, 1.143, 4.416], [2.867, 2.243, 8.382], [8.965, 7.144, 8.191], [3.962, 4.394, 8.037], [1.771, 8.115, 10.232], [5.73, 2.223, 7.179], [4.632, 9.097, 6.348], [9.582, 8.178, 5.441], [8.53, 1.532, 1.165], [1.367, 5.885, 1.919], [3.136, 0.494, 0.34], [0.53, 0.939, 9.771], [3.527, 1.319, 5.614], [6.0, 0.216, 1.341]], "O": [[0.716, 9.452, 3.345], [10.192, 4.374, 3.485], [0.751, 1.311, 2.137], [8.881, 5.548, 1.552], [5.168, 2.16, 9.778], [2.078, 3.622, 6.181], [4.803, 9.387, 3.583], [0.918, 4.31, 8.386], [8.332, 7.869, 2.841], [8.296, 1.512, 8.552], [7.962, 3.359, 4.105], [9.832, 9.71, 7.623], [8.17, 5.95, 4.453], [4.443, 4.477, 2.293], [9.599, 4.517, 6.026], [1.482, 7.025, 4.36], [6.507, 7.951, 8.15], [0.184, 3.545, 0.933], [8.92, 0.814, 3.893], [5.0, 3.361, 4.704], [6.767, 8.125, 4.965], [2.679, 3.37, 3.749], [0.982, 1.605, 4.751], [1.199, 7.594, 7.477], [3.714, 6.836, 1.68], [5.227, 5.595, 10.142], [6.341, 6.206, 2.257], [7.723, 3.94, 8.026], [1.96, 9.349, 5.471], [5.172, 9.883, 9.032], [4.407, 1.739, 2.658], [2.667, 5.623, 9.85], [4.319, 6.972, 4.475], [8.159, 1.897, 6.16], [7.453, 7.256, 0.299]], "Sc": [[9.376, 5.012, 7.864], [2.813, 5.954, 3.591], [1.644, 9.75, 1.218]], "Si": [[9.329, 0.322, 8.886], [5.133, 8.309, 4.838], [0.064, 4.857, 1.937], [5.174, 1.943, 5.568], [2.245, 0.872, 9.129], [7.811, 6.724, 1.766], [10.093, 1.971, 0.875], [5.051, 8.612, 7.985], [7.603, 0.295, 0.74], [5.004, 5.806, 1.48], [2.232, 6.649, 0.757], [5.464, 0.514, 3.016], [9.894, 8.116, 7.194], [2.303, 2.468, 5.108], [4.816, 0.615, 0.045], [2.281, 3.756, 7.804], [7.848, 1.823, 4.593], [7.461, 2.456, 7.514], [4.24, 3.219, 3.276], [7.815, 7.933, 9.131], [8.215, 7.566, 4.488], [4.044, 5.787, 9.002], [2.287, 8.186, 8.566], [0.236, 0.786, 3.596], [0.884, 8.43, 4.698], [4.545, 2.772, 8.375], [8.991, 4.552, 4.57], [3.144, 10.002, 6.36]]}}, "run_times": ["a learned potential's quench at 7 K/ps in LAMMPS, 4 melts to a run, 4 runs (400 to 403 atoms): 4,547 to 5,208 s each on 4 vCPUs (AMD EPYC).", "a learned potential's quench of 6 small cells in LAMMPS (83 atoms): 259 s on 4 vCPUs (AMD EPYC).", "r²SCAN relaxation, 6 runs (78 to 83 atoms): 19 to 44 s each on 16 vCPUs (AMD EPYC, Intel Xeon).", "r²SCAN single point, 6 runs (78 to 83 atoms): 6 to 15 s each on 16 vCPUs (AMD EPYC, Intel Xeon).", "HSE06 single point, 6 runs (78 to 83 atoms): 15 to 24 s each on 16 vCPUs (AMD EPYC, Intel Xeon)."]}